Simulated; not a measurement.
{"reaction": "Rh(Me-amd)(CO)2 + N2H4 → Rh(Me-amd)(NH2)2(CO)2", "what": "Oxidative addition in the gas: the metal inserts into the N–NH2 bond of N2H4.", "abbreviations": {"Me-amd": "N,N'-dimethylacetamidinate, C4H9N2"}, "about": "One reaction of two uncharged molecules in the gas. The first is a precursor for atomic layer or chemical vapour deposition, a fragment of one or the product of its earlier exchanges, and the other a co-reactant, etchant, by-product or radical that it may meet. Such reactions run where doses overlap, and are only analogues of those on a surface. The reaction was listed by rule, so the same pair may react faster in another way, and its molecules may never have been made. Each is taken as a monomer, though some, such as BH3 and many of Al's, dimerise. Formulas show which atoms are joined, and no multiple bonds.", "method": {"program": "PySCF 2.15.1, in Gaussian basis sets with density fitting. Elements beyond Kr have scalar-relativistic core potentials, and lighter ones no relativity.", "search": "The learned potential OrbMol-v2 searched each molecule's shapes, conformers and spins. It sought the path from random guesses with the bonds half made, and by drawing the free molecules together, and followed each saddle down on both sides. Isomers of one complex are taken to interconvert freely.", "structures": "The lowest few forms of each molecule and the lowest path's saddles were relaxed in ωB97X-D3(BJ), in def2-TZVP with def2-SVP on C and H. So were that path's intermediates, and the reactants' complex and the deepest one where the potential binds them by over 34 kJ/mol, in one whole spin. That functional also gave the harmonic vibrations (by finite differences), the dipoles, the Mayer bond orders and the Hirshfeld charges, whose free atoms are spherical, spin-restricted Hartree–Fock ones.", "energies": "Single points on those structures in def2-TZVPD, with no counterpoise correction. ωB97M-V is the main method, and each molecule has the spin that is lowest in it. Open shells are unrestricted, and so is a singlet saddle, pair's complex or molecule with a partly filled d shell, where ωB97X-D3(BJ) finds that lower. Those states were tested for stability only in that functional, from which the others start. The d⁰ molecules of Cr, Ru and Os were tested too, unless a doubt says otherwise, but are taken as open shells only where all four functionals prefer that by 8 kJ/mol or more, since exact exchange favours it. Other singlet molecules are restricted and untested. r²SCAN has no exact exchange, and usually puts barriers too low. Spin–orbit coupling is left out, but for the levels of free O, OH and halogen atoms, which are from separate first-order PBE0 runs in our DFT code.", "thermal_terms": "Ideal gases at 1 bar, of rigid rotors with unscaled harmonic vibrations, each in one conformer. The entropy of modes under about 100 cm⁻¹ is damped by Grimme's formula. All the methods share these terms.", "rates": "Transition-state theory from the free reactants over each saddle, with Eckart's tunnelling. That is in series with their meeting, as hard spheres 5 Å across, and with the products' parting, by detailed balance with such a meeting (or for a single product, with its falling apart at kT/h). They're forward rates, in the limit of high pressure, with any complex in a steady state. An error of 10 kJ/mol changes one eightfold at 300 °C. The shared entropies' error can be tenfold too, and isn't in the spread."}, "known_errors": ["Against measurements on small molecules, ωB97M-V missed three of our five marks. Its reaction enthalpies are off by 7 kJ/mol on average (8%) in 27 cases with no transition metal, which passed, and by 20 (24%) in 14 with one, which missed. Its 16 rates of abstraction are off threefold on average, which passed. Its 12 other rates are off twentyfold, and their changes between like cases by 106%, which missed. The worst are its only two of transition metals: Ti(NMe2)4 with NH3 is ten million times too slow, for no known reason, and Fe(CO)4 with H2, which changes spin, 20,000 times too fast. Its 20 activation energies are off by 7 kJ/mol (42%), which missed. In that order CCSD(T), which lacks that Ti case, is off by 6%, 16%, elevenfold, eightfold and 21%. Four more cases have no calculated rate. Nearly all the rates are of silanes and germanes, and none is of Mo, W, Ru, Rh or Ir, nor of an exchange between centres, a silylation, an addition to an oxo or a transfer of O.", "In 47 random cases with a rate, most of them small, a separate search from other random starts gave one over ten times higher in 1 (2%), by 300,000 times, and over ten times lower in 2.", "DFT refines only the potential's lowest saddle for a stage, unless that fails. "], "molecules": {"Rh(Me-amd)(CO)2": {"spin": "singlet", "charges_e": ["Rh +0.22"], "dipole_D": 3.68, "symmetry_number": 1}, "N2H4": {"spin": "singlet", "reacting_bonds": ["N–N 1.42 Å, order 1.08"], "charges_e": ["N -0.23"], "dipole_D": 2.04, "symmetry_number": 2}, "Rh(Me-amd)(NH2)2(CO)2": {"spin": "singlet", "reacting_bonds": ["Rh–N 2.04 Å, order 0.94", "Rh–N 2.04 Å, order 0.91"], "charges_e": ["Rh +0.48"], "dipole_D": 1.52, "symmetry_number": 1}}, "the_parted_bond_in_the_product": "N–N 2.86 Å, order 0.00", "reaction_enthalpy_at_298_K_kJ_mol": {"ωB97M-V": 14.2, "PW6B95-D3(BJ)": 23.2, "PBE0-D3(BJ)": 22.1, "r²SCAN-D4": -17.3, "range": "40.5 kJ/mol, 211% of their mean size", "signs": "differ"}, "of_which_zero_point_kJ_mol": -2.6, "reaction_entropy_at_298_K_J_mol_K": -164.8, "ωB97M-V_reaction_free_energy_at_1_bar_kJ_mol": {"100 °C": 75.6, "200 °C": 91.6, "300 °C": 107.1, "400 °C": 122.3}, "paths": [{"whole_spin": "singlet", "tries": 300, "path": "The lowest found. A lower one may exist.", "stages": [{"saddle_between": "the reactants' complex and the product, by descents on the potential, whose saddle is like this one", "imaginary_mode_cm-1": "685i", "enthalpy_over_the_free_reactants_at_298_K_kJ_mol": {"ωB97M-V": 209.5, "PW6B95-D3(BJ)": 200.3, "PBE0-D3(BJ)": 197.3, "r²SCAN-D4": 155.5, "range": "54.0 kJ/mol, 28% of their mean size", "signs": "agree"}, "of_which_zero_point_kJ_mol": -3.2, "entropy_at_298_K_J_mol_K": -184.6, "parting": ["N–N 2.07 Å, order 0.58"], "forming": ["Rh–N 2.19 Å, order 0.62", "Rh–N 1.98 Å, order 0.72"], "charge_on_the_first_reactants_atoms_e": 0.05, "spin_on_them": -0.33, "structure_Å": "Rh 0.00 0.00 0.00; C -2.59 1.10 0.94; H -3.38 1.16 0.16; H -1.89 1.93 0.76; H -3.07 1.31 1.91; N -1.86 -0.16 0.92; C -2.42 -1.24 1.50; C -3.88 -1.12 1.95; H -4.47 -0.53 1.24; H -4.34 -2.11 2.04; H -3.94 -0.63 2.93; N -1.74 -2.34 1.69; C -2.36 -3.49 2.31; H -2.76 -3.29 3.32; H -3.19 -3.92 1.70; H -1.61 -4.28 2.41; C -0.91 0.66 -1.53; O -1.48 0.99 -2.46; C 1.70 0.45 -0.70; O 2.74 0.72 -1.08; N 0.47 -2.14 0.03; H -0.27 -2.56 0.63; H 1.37 -2.54 0.26; N 0.78 -0.84 1.61; H 1.75 -1.08 1.78; H 0.13 -1.35 2.20"}], "lowest_complexes_found": [{"what": "the reactants' complex", "enthalpy_over_the_free_reactants_at_298_K_kJ_mol": {"ωB97M-V": -23.1, "PW6B95-D3(BJ)": -15.5, "PBE0-D3(BJ)": -24.5, "r²SCAN-D4": -25.6, "range": "10.1 kJ/mol, 46% of their mean size", "signs": "agree"}, "entropy_at_298_K_J_mol_K": -175.2, "parting": ["N–N 1.44 Å, order 1.08"], "forming": ["Rh–N 2.12 Å, order 0.45", "Rh–N 3.01 Å, order 0.03"], "charge_on_the_first_reactants_atoms_e": -0.11}]}], "rates": {"°C": [100, 200, 300, 400], "log10_rate_constant_cm3_per_molecule_and_s": {"ωB97M-V": [-45.2, -38.9, -34.6, -31.6], "PW6B95-D3(BJ)": [-43.9, -37.8, -33.8, -30.9], "PBE0-D3(BJ)": [-43.5, -37.5, -33.5, -30.7], "r²SCAN-D4": [-37.7, -32.9, -29.7, -27.4], "range": [7.5, 6.0, 4.9, 4.2]}, "ωB97M-V_log10_chance_per_collision": [-35.9, -29.5, -25.3, -22.4], "ωB97M-V_limited_at_300_°C_by": "a saddle", "ωB97M-V_tunnelling_factor_at_the_highest_saddle": [1.4, 1.2, 1.1, 1.1]}, "doubts": ["A single product has to lose its energy in collisions, so at a reactor's low pressure the rate can be far lower, or the product may fall apart in another way.", "Some of these results are doubtful; see the notes after them."], "notes_on_the_results": {"doubts": ["The singlet saddle mixes spins (⟨S²⟩ is 0.13 in ωB97M-V, for 0), so one determinant describes it poorly, and nothing was projected out."]}, "run_times": ["search over shapes, conformers and spins, with the learned potential OrbMol-v2, 2 runs (6 to 20 atoms): 16 to 113 s each on 4 vCPUs (AMD EPYC).", "ωB97X-D3(BJ) relaxations and vibrations, and single points in four functionals, in PySCF, 2 runs (20 to 26 atoms): 1,319 to 5,392 s each on 16 vCPUs (AMD EPYC).", "ωB97X-D3(BJ) relaxations and vibrations, and single points in four functionals, in PySCF (6 atoms): 35 s on 4 vCPUs (AMD EPYC).", "search over shapes, conformers and spins, with the learned potential OrbMol-v2 (26 atoms): 219 s on 16 vCPUs (AMD EPYC).", "search for a reaction's path, with the learned potential OrbMol-v2, 3 runs (26 atoms): 2,249 to 2,479 s each on 16 vCPUs (AMD EPYC).", "ωB97X-D3(BJ) saddle search and vibrations, and single points in four functionals, in PySCF (26 atoms): 4,931 s on 16 vCPUs (AMD EPYC).", "ωB97X-D3(BJ) relaxation of a complex, its vibrations, and single points in four functionals, in PySCF (26 atoms): 3,722 s on 16 vCPUs (AMD EPYC)."]}